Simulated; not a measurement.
{"formula": "Fe5Ga", "space_group": "C2/m", "property": "magnetic ground state among collinear orders", "method": {"name": "r²SCAN", "program": "dft", "known_error": "On metals of V to Ni other than oxides and halides in our tests, it told rightly whether a magnet has a net moment or is an antiferromagnet in 82 of 96, made strong magnets' net moments 14% too large on average, and gave moments to 13 of 22 that have no magnetic order. Its competing phases and elements may have used one too. Put on one zero, their energies agreed within 0.13 meV per atom in nine of ten, but about one magnetic run in fifty ended in another state."}, "notes": ["The moments are spins alone, and a site's is that within a sphere whose radius is about 0.4 of its atom's shortest bond.", "A label such as Fe1 counts that element's sites, in the structure's order.", "Moments that are too large can reverse the polarisation's sign, as they do in iron.", "In our tests r²SCAN made most magnetic metals' net moments too large, a few by over half. A weak moment can be several times too large, and even a large one may not be real."], "caution": "Some of these results are doubtful; see the notes after them.", "values": {"magnetic_order": "ferromagnetic", "kind_of_order_is_decided_in_this_method": true, "net_moment_μB_per_formula_unit": 12.59, "magnetisation_T": 2.05, "site_moments_μB": {"Fe1": 2.73, "Fe2": 2.61, "Fe3": 2.7, "Ga": -0.12}, "spin_polarisation_at_fermi_level_percent": -18, "list_of_orders": [{"order": "parallel spins", "energy_meV_per_magnetic_atom": 0}, {"order": "spins opposed in none of the Fe2–Fe2 pairs at 2.43 Å, none of the Fe2–Fe3 pairs at 2.46 Å, none of the Fe1–Fe2 pairs at 2.47 Å and all of the Fe3–Fe3 pairs at 2.50 Å", "energy_meV_per_magnetic_atom": 146}, {"order": "spins opposed in none of the Fe2–Fe2 pairs at 2.43 Å, half of the Fe2–Fe3 pairs at 2.46 Å, half of the Fe1–Fe2 pairs at 2.47 Å and none of the Fe3–Fe3 pairs at 2.50 Å", "energy_meV_per_magnetic_atom": 162}, {"order": "spins opposed in all of the Fe2–Fe2 pairs at 2.43 Å, none of the Fe2–Fe3 pairs at 2.46 Å, all of the Fe1–Fe2 pairs at 2.47 Å and all of the Fe3–Fe3 pairs at 2.50 Å", "energy_meV_per_magnetic_atom": 251}]}, "structure": {"cell": {"a": 8.651, "b": 4.078, "c": 5.019, "beta": 125.85}, "sites": [["Fe", "2a", 0, 0, 0], ["Fe", "4i", 0.3284, 0, 0.1534], ["Fe", "4i", 0.3388, 0, 0.6638], ["Ga", "2c", 0, 0, 0.5]], "relaxed_in": "r²SCAN", "starting_structure": "a guess, made by putting other elements into another crystal's structure, and relaxing or resizing it with learned potentials"}, "ground_state": {"method": "r²SCAN", "program": "dft", "energy_above_hull_meV_per_atom": 0}, "notes_on_the_results": {"notes": ["By their coarse meshes of k-points, the list's energies can be several meV off.", "The polarisation is averaged over about 0.1 eV, and is negative since it favours the minority spin.", "This is the lowest state found from 27 collinear starts. The list's distances and energies, per Fe, are from rougher runs with fewer k-points, on the structure relaxed from parallel spins. With the two compared states relaxed and with the full k-points, the best other state lies 132 meV per Fe higher. The list leaves out further states, from +219 up."]}}